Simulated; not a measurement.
{"property": "how strain changes a point defect's energies", "host": "monoclinic HfO2", "formula": "HfO2", "defect": "an interstitial H paired with an interstitial O", "symbol": "H_i–O_i", "method": "Plane-wave PAW DFT, in a supercell of 144 sites with one k-point away from Γ, Gaussian smearing of 0.01 eV and no symmetry, at 0 K and without vibrations, dispersion or spin–orbit coupling. Each charge starts from its own lowest site, structure and spin, which a search of many sites, rebonded shapes and random moves had found in r²SCAN and HSE06, without strain and with an older build. HSE06 relaxed the atoms to 0.005 eV/Å without strain, and to 0.01 at each strain of the series. DD-r²SCAN and r²SCAN each moved the atoms again, without strain. Each method has its own lattice and elastic constants, and its cutoff's middle is 510 eV in HSE06, 570 eV in DD-r²SCAN and 570 eV in r²SCAN. DD-r²SCAN is a dielectric-dependent global hybrid on r²SCAN, whose 22.0% of exact exchange is the inverse of r²SCAN's optical permittivity. Each relaxed cell was searched for lower electronic states, with an open shell's net spin held. A strained one starts from the unstrained structure and magnetic order, so another form may come lower under strain. Dipoles come from the stress less the perfect supercell's, averaged over the defect's own symmetry. Charged formation energies have Kumagai and Oba's correction, with r²SCAN's static permittivity and its slope in the strain. Their dipoles take the band edge's own slope, in place of the program's estimated offset.", "known_error": "Against measurements, and as a share of their mean size, HSE06 missed the volumes of 12 dopants in Si, Ge, GaAs and diamond by 20% on average, the pressure shifts of 16 levels in Si, Ge, GaAs and InP by 19%, and the traceless dipoles of 6 defects in Si and diamond by 26%, with every clear sign right. Most of those levels' shifts are largely the band's own. No other host was checked, and so no oxide or nitride.", "definitions": "Strain and stress are positive in tension. The conventional cell's a lies along x and its b in the plane of x and y, and tensors are listed as xx, yy, zz, yz, xz and xy. The elastic dipole is minus the formation energy's slope in the strain, with the atoms' chemical potentials fixed. The relaxation volume is that energy's slope in the pressure, where 1 Å³ is 6.24 meV/GPa. It's the crystal's change of volume at a fixed number of sites. An atom's listed neighbours are only its nearest, and may leave out bonds that are over about a tenth longer. A charged defect's values depend on where its electrons go, and have the Fermi level tied to the valence band's top unless they name the conduction band. Where a strain splits either edge, dipoles and slopes take its mean, while the series takes the highest valence state and the lowest conduction one. Under biaxial strain the crystal is a film on the named plane with a free face, and under uniaxial stress a bar along the named direction with free sides, both by linear elasticity. The values hold only for the printed form and its copies under the host's symmetry. Any form on an unlike site or along an unlike bond wasn't strained, though it can lie close in energy and have slopes of the other sign.", "notes": ["At the charge +2: In the search this pair lay above its separated parts at every Fermi level, so it isn't bound, and would last only while they can't move.", "By the search it can also take the charge -3, at which it wasn't strained.", "All the methods share a supercell and k-point that needn't have the host's symmetry. Where an unpaired electron has nearly equal orbitals to choose from, that can pick one or turn the dipole."], "host_crystal": {"space_group": "P2_1/c", "a_b_c_Å": {"HSE06": [5.127, 5.174, 5.302], "DD-r²SCAN": [5.102, 5.164, 5.274], "r²SCAN": [5.113, 5.182, 5.295]}, "β_in_HSE06_degrees": 99.6, "volume_per_atom_Å3": {"HSE06": 11.56, "DD-r²SCAN": 11.42, "r²SCAN": 11.53}, "bulk_modulus_GPa": {"HSE06": 209, "DD-r²SCAN": 202, "r²SCAN": 195}, "elastic_constants_in_HSE06_GPa": {"C11": 358, "C12": 180, "C13": 107, "C15": 45, "C22": 421, "C23": 174, "C25": -9, "C33": 305, "C35": 2, "C44": 97, "C46": -11, "C55": 101, "C66": 141}, "band_gap_eV": {"HSE06": 5.72, "DD-r²SCAN": 6.59, "r²SCAN": 4.59}, "gap_under_pressure_meV_per_GPa": {"HSE06": 0.4, "DD-r²SCAN": 7.8, "r²SCAN": 5.4}, "dipole_to_add_per_unit_charge_for_the_conduction_band_in_HSE06_eV": [0.9, 1.7, -2.1, 0.0, -2.7, 0.0]}, "states": [{"charge": 2, "net_spin_μB": 1, "structure_in_HSE06": {"point_group_within_0.04_Å": "1", "in_words": "One H lies between the sites, with 1 O at 0.98 Å. One O lies between the sites, with 1 O at 1.36 Å and 1 Hf at 2.17 Å. The largest moments, in μB, are 0.52 on O and 0.16 on O.", "nearest_atoms_Å": ["O -0.52 1.04 0.88", "H 0.49 -1.08 -0.84", "O 0.13 -1.83 -0.34", "O -0.80 -0.20 1.37", "Hf -2.22 1.44 2.16"]}, "Bader_charges_and_volumes_in_HSE06": "H +0.60 e and 1.6 Å³; O -0.33 e and 9.1 Å³; the perfect host's Hf +2.77 e and 9.8 Å³; the perfect host's O -1.39 e and 12.5 Å³", "elastic_dipole_eV": {"HSE06": [8.5, 13.4, 14.3, 3.9, 2.5, -8.1], "DD-r²SCAN": [7.8, 13.8, 13.2, 4.0, 2.8, -8.4], "r²SCAN": [8.1, 13.2, 12.6, 3.6, 2.7, -7.9]}, "relaxation_volume_Å3": {"HSE06": 8.7, "DD-r²SCAN": 8.2, "r²SCAN": 8.3}, "relaxation_volume_with_the_Fermi_level_at_the_conduction_band_Å3": {"HSE06": 8.9, "DD-r²SCAN": 10.7, "r²SCAN": 10.1}, "slopes_of_the_formation_energy": {"meV_per_%_of_biaxial_strain": {"(0 0 1)": {"HSE06": -79, "DD-r²SCAN": -81, "r²SCAN": -84}}, "meV_per_%_of_strain_under_uniaxial_stress": {"[1 0 0]": {"HSE06": -3, "DD-r²SCAN": 1, "r²SCAN": -4}}}}, {"charge": 1, "net_spin_μB": 0, "structure_in_HSE06": {"point_group_within_0.1_Å": "1", "in_words": "One H lies between the sites, with 1 O at 0.97 Å. One O has 1 O at 1.46 Å and 3 Hf at 2.20 to 2.21 Å, and lies 0.54 Å from a site of O, which in the perfect crystal has 3 neighbours at a mean 2.08 Å. One O lies between the sites, with 1 O at 1.46 Å and 2 Hf at 2.14 to 2.22 Å. The host's other largest moves are O by 0.45 Å.", "nearest_atoms_Å": ["O 0.54 -0.28 -1.66", "O 0.06 -0.96 -0.46", "H -0.60 1.21 2.12", "O -0.30 0.45 1.59", "Hf -0.93 0.93 -0.56", "Hf 2.04 -1.77 -1.03", "Hf -0.47 -1.34 -3.31"]}, "Bader_charges_and_volumes_in_HSE06": "H +0.60 e and 1.5 Å³; O -0.74 e and 9.6 Å³; O -0.73 e and 10.5 Å³", "elastic_dipole_eV": {"HSE06": [1.9, 8.7, 5.9, 1.2, 0.6, 1.1], "DD-r²SCAN": [1.1, 8.7, 4.7, 1.4, 0.9, 1.0], "r²SCAN": [1.6, 8.5, 4.9, 1.4, 0.8, 1.1]}, "relaxation_volume_Å3": {"HSE06": 3.5, "DD-r²SCAN": 2.5, "r²SCAN": 2.9}, "relaxation_volume_with_the_Fermi_level_at_the_conduction_band_Å3": {"HSE06": 3.6, "DD-r²SCAN": 3.8, "r²SCAN": 3.8}, "slopes_of_the_formation_energy": {"meV_per_%_of_biaxial_strain": {"(0 0 1)": {"HSE06": -50, "DD-r²SCAN": -50, "r²SCAN": -52}}, "meV_per_%_of_strain_under_uniaxial_stress": {"[1 0 0]": {"HSE06": 25, "DD-r²SCAN": 32, "r²SCAN": 26}}}}, {"charge": -1, "net_spin_μB": 0, "structure_in_HSE06": {"point_group_within_0.1_Å": "1", "in_words": "One H lies between the sites, with 1 O at 0.96 Å. One O has 3 Hf at 2.08 to 2.11 Å, 2 O at 2.29 to 2.44 Å and 1 H at 2.45 Å, and lies 0.72 Å from a site of O, which in the perfect crystal has 3 neighbours at a mean 2.08 Å. One O lies between the sites, with 1 H at 0.96 Å, 2 Hf at 2.17 to 2.22 Å, 2 O at 2.29 to 2.30 Å, 1 Hf at 2.39 Å and 2 O at 2.46 to 2.51 Å. The host's other largest moves are O by 0.45 Å.", "nearest_atoms_Å": ["O 0.62 -0.94 -1.06", "H -0.49 0.81 0.24", "O -0.13 0.14 0.82", "O -2.00 1.72 1.35", "Hf -0.75 -1.90 0.18", "O 0.96 2.29 0.34", "Hf 1.93 0.54 -0.31", "Hf -0.39 0.11 -2.56", "Hf -1.21 0.18 2.70", "O -0.24 -1.62 2.30", "O 0.87 -1.19 -3.47"]}, "Bader_charges_and_volumes_in_HSE06": "H +0.56 e and 1.4 Å³; O -1.34 e and 11.4 Å³; O -1.29 e and 10.2 Å³", "elastic_dipole_eV": {"HSE06": [4.8, 6.1, 7.8, -0.8, 2.2, -1.9], "DD-r²SCAN": [5.8, 5.3, 10.5, -0.8, 2.3, -1.9], "r²SCAN": [5.9, 5.6, 10.1, -0.7, 2.1, -1.8]}, "relaxation_volume_Å3": {"HSE06": 4.6, "DD-r²SCAN": 6.1, "r²SCAN": 6.2}, "relaxation_volume_with_the_Fermi_level_at_the_conduction_band_Å3": {"HSE06": 4.6, "DD-r²SCAN": 4.9, "r²SCAN": 5.4}, "slopes_of_the_formation_energy": {"meV_per_%_of_biaxial_strain": {"(0 0 1)": {"HSE06": -30, "DD-r²SCAN": -3, "r²SCAN": -11}}, "meV_per_%_of_strain_under_uniaxial_stress": {"[1 0 0]": {"HSE06": -4, "DD-r²SCAN": -18, "r²SCAN": -17}}}}], "levels": [{"transition": "(+2/+1)", "notes": ["In r²SCAN it lies outside the gap."], "above_the_valence_band_eV": {"HSE06": 0.59, "DD-r²SCAN": 0.91, "r²SCAN": -0.04}, "growth_of_its_distance_from_the_valence_band_meV_per_GPa": {"HSE06": -33, "DD-r²SCAN": -35, "r²SCAN": -34}, "growth_of_its_distance_from_the_conduction_band_meV_per_GPa": {"HSE06": 33, "DD-r²SCAN": 43, "r²SCAN": 39}}, {"transition": "(+1/-1)", "above_the_valence_band_eV": {"HSE06": 2.06, "DD-r²SCAN": 2.45, "r²SCAN": 1.25}, "growth_of_its_distance_from_the_valence_band_meV_per_GPa": {"HSE06": 3, "DD-r²SCAN": 11, "r²SCAN": 10}, "growth_of_its_distance_from_the_conduction_band_meV_per_GPa": {"HSE06": -3, "DD-r²SCAN": -3, "r²SCAN": -5}}], "agreement_of_the_methods": "Each of the defect's volumes and slopes has 3 methods. Of the 15 that aren't close to zero, they agree on every sign, and their range is a median 22% of the largest size. They agree on the order of the charges' volumes.", "series_in_HSE06": {"hydrostatic_pressure": {"volume_change_%": [-1.5, 0.0, 1.5], "pressure_GPa": [3.05, 0.0, -3.16], "band_gap_eV": [5.732, 5.718, 5.723], "charge_+2": {"change_in_formation_energy_meV": [163, 0, -184], "the_same_at_the_conduction_band_meV": [191, 0, -175], "mean_distance_from_H_to_its_1_nearest_O_Å": [0.975, 0.976, 0.976], "mean_distance_from_O_to_its_1_nearest_O_Å": [1.369, 1.363, 1.358]}, "charge_+1": {"change_in_formation_energy_meV": [60, 0, -79], "the_same_at_the_conduction_band_meV": [73, 0, -74], "mean_distance_from_H_to_its_1_nearest_O_Å": [0.969, 0.97, 0.971], "mean_distance_from_O_to_its_1_nearest_O_Å": [1.455, 1.456, 1.457]}, "charge_-1": {"change_in_formation_energy_meV": [108, 0, -77], "mean_distance_from_H_to_its_1_nearest_O_Å": [0.959, 0.958, 0.959], "mean_distance_from_O_to_its_3_nearest_Hf_Å": [2.093, 2.097, 2.101], "mean_distance_from_O_to_its_1_nearest_H_Å": [0.959, 0.958, 0.959]}, "(+2/+1)_above_the_valence_band_eV": [0.49, 0.593, 0.699], "(+1/-1)_above_the_valence_band_eV": [2.083, 2.059, 2.06]}, "biaxial_strain_on_(0 0 1)": {"strain_%": [-2.0, -1.0, 0.0, 1.0, 2.0], "stress_GPa": [-8.91, -4.41, 0.0, 4.24, 8.28], "volume_change_per_unit_strain": 1.08, "band_gap_eV": [5.882, 5.782, 5.718, 5.67, 5.63], "rise_of_the_valence_top_beyond_its_mean_slope_meV": [-37, -8, 0, -7, -28], "charge_+2": {"change_in_formation_energy_meV": [121, 70, 0, -86, -190], "the_same_at_the_conduction_band_meV": [448, 198, 0, -183, -366], "mean_distance_from_H_to_its_1_nearest_O_Å": [0.977, 0.977, 0.976, 0.975, 0.974], "mean_distance_from_O_to_its_1_nearest_O_Å": [1.353, 1.359, 1.363, 1.366, 1.368]}, "charge_+1": {"change_in_formation_energy_meV": [102, 50, 0, -50, -104], "the_same_at_the_conduction_band_meV": [265, 114, 0, -98, -193], "mean_distance_from_H_to_its_1_nearest_O_Å": [0.973, 0.971, 0.97, 0.969, 0.969], "mean_distance_from_O_to_its_1_nearest_O_Å": [1.458, 1.457, 1.456, 1.455, 1.454]}, "charge_-1": {"change_in_formation_energy_meV": [112, 40, 0, -22, -37], "mean_distance_from_H_to_its_1_nearest_O_Å": [0.959, 0.959, 0.958, 0.958, 0.958], "mean_distance_from_O_to_its_3_nearest_Hf_Å": [2.1, 2.099, 2.097, 2.097, 2.096], "mean_distance_from_O_to_its_1_nearest_H_Å": [0.959, 0.959, 0.958, 0.958, 0.958]}, "(+2/+1)_above_the_valence_band_eV": [0.574, 0.573, 0.593, 0.63, 0.679], "(+1/-1)_above_the_valence_band_eV": [2.064, 2.054, 2.059, 2.073, 2.093]}, "uniaxial_stress_along_[1 0 0]": {"strain_%": [-1.0, 0.0, 1.0], "stress_GPa": [-2.48, 0.0, 2.59], "volume_change_per_unit_strain": 0.49, "band_gap_eV": [5.737, 5.718, 5.7], "charge_+2": {"change_in_formation_energy_meV": [2, 0, -7], "the_same_at_the_conduction_band_meV": [40, 0, -43], "mean_distance_from_H_to_its_1_nearest_O_Å": [0.975, 0.976, 0.977], "mean_distance_from_O_to_its_1_nearest_O_Å": [1.364, 1.363, 1.363]}, "charge_+1": {"change_in_formation_energy_meV": [-26, 0, 22], "the_same_at_the_conduction_band_meV": [-7, 0, 4], "mean_distance_from_H_to_its_1_nearest_O_Å": [0.969, 0.97, 0.971], "mean_distance_from_O_to_its_1_nearest_O_Å": [1.456, 1.456, 1.456]}, "charge_-1": {"change_in_formation_energy_meV": [7, 0, 0], "mean_distance_from_H_to_its_1_nearest_O_Å": [0.959, 0.958, 0.958], "mean_distance_from_O_to_its_3_nearest_Hf_Å": [2.095, 2.097, 2.1], "mean_distance_from_O_to_its_1_nearest_H_Å": [0.959, 0.958, 0.958]}, "(+2/+1)_above_the_valence_band_eV": [0.565, 0.593, 0.622], "(+1/-1)_above_the_valence_band_eV": [2.075, 2.059, 2.048]}}, "run_times": ["HSE06 relaxation and search for lower states of the perfect supercell, in the DFT code (144 atoms): 42 s on one H200.", "HSE06 relaxation and search for lower states, in the DFT code, 3 runs (146 atoms): 41 to 47 s each on one H200.", "HSE06 relaxations and searches for lower states under strain of the perfect supercell, in the DFT code, 2 runs (144 atoms): 76 to 92 s each on one H200.", "HSE06 relaxations and searches for lower states under strain of the perfect supercell, in the DFT code (144 atoms): 138 s on one H100.", "HSE06 relaxations and searches for lower states under strain, in the DFT code, 3 runs (146 atoms): 266 to 292 s each on one H200.", "DD-r²SCAN relaxation and search for lower states of the perfect supercell, in the DFT code (144 atoms): 56 s on one H200.", "DD-r²SCAN relaxation and search for lower states, in the DFT code, 3 runs (146 atoms): 55 to 79 s each on one H200.", "r²SCAN relaxation and search for lower states of the perfect supercell, in the DFT code (144 atoms): 178 s on 16 vCPUs (AMD EPYC).", "r²SCAN relaxation and search for lower states, in the DFT code, 3 runs (146 atoms): 142 to 247 s each on 16 vCPUs (AMD EPYC)."]}